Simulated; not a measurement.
{"series": "A film of a tetragonal (P4₂/nmc) fluorite-type crystal (100), 8 cation planes thick, at the polar bulk's lattice, between W(110) electrodes", "what_changes": "the film", "about": "These values are gathered from the members' own records, and the series may have further members that aren't given here. A pair of members is compared in the methods that have both. The methods disagree on it if two put it in opposite orders, each by more than any stated margin, and it's otherwise too close to tell if one is within that margin. Signs are counted likewise. A percentage is null where the mean size is within the margin. Agreement between methods doesn't show that they're right.", "quantities": [{"quantity": "the mean of the two faces' electron barriers, with HSE06's band edges, in eV", "methods_and_checks": ["Each is a shorted, periodic stack at 0 K, relaxed in r²SCAN+rVV10 in VASP from one domain, with interfaces that the learned potential PET-MAD proposed. The other methods are single points on that structure. The electrodes are strained onto the film, by amounts and in cells that can differ between members. An alloy is one ordered arrangement. A stack with an electrode of pure Fe, Co or Ni has collinear spin, and any other has no spin, even if it's magnetic. A barrier is the distance from the Fermi level to the film's band edge, extrapolated to its outermost cations along the straight line of the electrostatic potential at its middle's atoms, whose slope is the field. In a polar (001) fluorite that line is fitted with a tail from each face, which falls to 31% a plane, so its field is the one that the middle would have without the faces' distortions. The values with HSE06's edges are r²SCAN+rVV10's, moved by HSE06's shift of the edge in the film's bulk, so for one bulk their changes are r²SCAN+rVV10's own. These ideal interfaces miss our marks against measured ones, which are rough, oxidised and full of defects. Our 52 barriers with HSE06's edges are a mean of 0.6 eV (28%) off, counting three that we couldn't calculate as wholly wrong, and their changes between electrodes 0.47 eV (94%), with 71% of signs right. In GaN the Fermi level always came out too near the valence band, by up to 1.2 eV. In our own tests, HSE06 in the whole stack differed from its edges alone by a mean of 0.15 eV, and by up to 0.7 (25%). An electrode twice as thick moved two stacks' barriers by up to 0.07 eV (3%), and Quantum ESPRESSO matched VASP's PBEsol barriers to a mean of 0.01 eV (under 1%). Faces of nearly the same energy can have very different barriers, and the search can miss a lower one. Between HfO₂, Hf₀.₅Zr₀.₅O₂ and ZrO₂ on one electrode, beyond the usual shift between those films, 30% of the barriers differed by over 0.25 eV (14% of their mean), and the worst by 2.5 eV, which can reverse the change on switching. So such a difference may come from the face that was found, and not from the film or electrode."], "members": [{"member": "HfO₂", "note": "Its cell has 79 Å², with an electrode strained by up to 2%.", "HSE06's edges on r²SCAN+rVV10's line-up": 1.8}, {"member": "Hf₀.₅Zr₀.₅O₂", "note": "Its cell has 79 Å², with an electrode strained by up to 2%.", "HSE06's edges on r²SCAN+rVV10's line-up": 1.59}, {"member": "ZrO₂", "note": "Its cell has 80 Å², with an electrode strained by up to 3%.", "HSE06's edges on r²SCAN+rVV10's line-up": 1.33}]}, {"quantity": "the mean of the two faces' electron barriers, in eV", "methods_and_checks": ["Each is a shorted, periodic stack at 0 K, relaxed in r²SCAN+rVV10 in VASP from one domain, with interfaces that the learned potential PET-MAD proposed. The other methods are single points on that structure. The electrodes are strained onto the film, by amounts and in cells that can differ between members. An alloy is one ordered arrangement. A stack with an electrode of pure Fe, Co or Ni has collinear spin, and any other has no spin, even if it's magnetic. A barrier is the distance from the Fermi level to the film's band edge, extrapolated to its outermost cations along the straight line of the electrostatic potential at its middle's atoms, whose slope is the field. In a polar (001) fluorite that line is fitted with a tail from each face, which falls to 31% a plane, so its field is the one that the middle would have without the faces' distortions. These ideal interfaces miss our marks against measured ones, which are rough, oxidised and full of defects. Our 52 barriers with HSE06's edges are a mean of 0.6 eV (28%) off, counting three that we couldn't calculate as wholly wrong, and their changes between electrodes 0.47 eV (94%), with 71% of signs right. In GaN the Fermi level always came out too near the valence band, by up to 1.2 eV. In our own tests, HSE06 in the whole stack differed from its edges alone by a mean of 0.15 eV, and by up to 0.7 (25%). An electrode twice as thick moved two stacks' barriers by up to 0.07 eV (3%), and Quantum ESPRESSO matched VASP's PBEsol barriers to a mean of 0.01 eV (under 1%). Faces of nearly the same energy can have very different barriers, and the search can miss a lower one. Between HfO₂, Hf₀.₅Zr₀.₅O₂ and ZrO₂ on one electrode, beyond the usual shift between those films, 30% of the barriers differed by over 0.25 eV (14% of their mean), and the worst by 2.5 eV, which can reverse the change on switching. So such a difference may come from the face that was found, and not from the film or electrode."], "members": [{"member": "HfO₂", "note": "Its cell has 79 Å², with an electrode strained by up to 2%.", "r²SCAN+rVV10": 1.42, "PBEsol": 1.14, "LDA": 1.06, "RPBE": 1.31, "TASK": 1.81}, {"member": "Hf₀.₅Zr₀.₅O₂", "note": "Its cell has 79 Å², with an electrode strained by up to 2%.", "r²SCAN+rVV10": 1.16, "PBEsol": 0.93, "LDA": 0.86, "RPBE": 0.98, "TASK": 1.41}, {"member": "ZrO₂", "note": "Its cell has 80 Å², with an electrode strained by up to 3%.", "r²SCAN+rVV10": 0.91, "PBEsol": 0.7, "LDA": 0.65, "RPBE": 0.75, "TASK": 1.13}], "agreement": {"margin": 0.05, "all methods": {"on_each_member's_sign": {"agree": 3, "disagree": 0}, "on_each_pair's_order": {"agree": 3, "disagree": 0}}, "PBEsol against r²SCAN+rVV10": {"on_each_member's_sign": {"agree": 3, "disagree": 0}, "on_each_pair's_order": {"agree": 3, "disagree": 0}, "mean_difference": -0.24, "mean_absolute_difference_as_percent_of_the_mean_size": 20.6, "mean_absolute_difference_in_changes_between_members_as_percent_of_their_mean_size": 13.7}, "LDA against r²SCAN+rVV10": {"on_each_member's_sign": {"agree": 3, "disagree": 0}, "on_each_pair's_order": {"agree": 3, "disagree": 0}, "mean_difference": -0.307, "mean_absolute_difference_as_percent_of_the_mean_size": 26.4, "mean_absolute_difference_in_changes_between_members_as_percent_of_their_mean_size": 19.6}, "RPBE against r²SCAN+rVV10": {"on_each_member's_sign": {"agree": 3, "disagree": 0}, "on_each_pair's_order": {"agree": 3, "disagree": 0}, "mean_difference": -0.15, "mean_absolute_difference_as_percent_of_the_mean_size": 12.9, "mean_absolute_difference_in_changes_between_members_as_percent_of_their_mean_size": 13.7}, "TASK against r²SCAN+rVV10": {"on_each_member's_sign": {"agree": 3, "disagree": 0}, "on_each_pair's_order": {"agree": 3, "disagree": 0}, "mean_difference": 0.287, "mean_absolute_difference_as_percent_of_the_mean_size": 24.6, "mean_absolute_difference_in_changes_between_members_as_percent_of_their_mean_size": 33.3}}}, {"quantity": "the energy over the polar capacitor's, in meV per formula unit", "methods_and_checks": ["Each is a shorted, periodic stack at 0 K, relaxed in r²SCAN+rVV10 in VASP from one domain, with interfaces that the learned potential PET-MAD proposed. The other methods are single points on that structure. The electrodes are strained onto the film, by amounts and in cells that can differ between members. An alloy is one ordered arrangement. A stack with an electrode of pure Fe, Co or Ni has collinear spin, and any other has no spin, even if it's magnetic. These energies have no measured values to be checked against. Faces of nearly the same energy can have very different barriers, and the search can miss a lower one. Between HfO₂, Hf₀.₅Zr₀.₅O₂ and ZrO₂ on one electrode, beyond the usual shift between those films, 30% of the barriers differed by over 0.25 eV (14% of their mean), and the worst by 2.5 eV, which can reverse the change on switching. So such a difference may come from the face that was found, and not from the film or electrode."], "members": [{"member": "HfO₂", "note": "Its cell has 79 Å², with an electrode strained by up to 2%.", "r²SCAN+rVV10": 87.48, "PBEsol": 79.39, "LDA": 71.94, "RPBE": 96.22}, {"member": "Hf₀.₅Zr₀.₅O₂", "note": "Its cell has 79 Å², with an electrode strained by up to 2%.", "r²SCAN+rVV10": 65.63, "PBEsol": 60.57, "LDA": 52.27, "RPBE": 78.87}, {"member": "ZrO₂", "note": "Its cell has 80 Å², with an electrode strained by up to 3%.", "r²SCAN+rVV10": 45.39, "PBEsol": 43.88, "LDA": 35.18, "RPBE": 65.89}], "agreement": {"margin": 3.0, "all methods": {"on_each_member's_sign": {"agree": 3, "disagree": 0}, "on_each_pair's_order": {"agree": 3, "disagree": 0}}, "PBEsol against r²SCAN+rVV10": {"on_each_member's_sign": {"agree": 3, "disagree": 0}, "on_each_pair's_order": {"agree": 3, "disagree": 0}, "mean_difference": -4.89, "mean_absolute_difference_as_percent_of_the_mean_size": 7.4, "mean_absolute_difference_in_changes_between_members_as_percent_of_their_mean_size": 15.6}, "LDA against r²SCAN+rVV10": {"on_each_member's_sign": {"agree": 3, "disagree": 0}, "on_each_pair's_order": {"agree": 3, "disagree": 0}, "mean_difference": -13.0, "mean_absolute_difference_as_percent_of_the_mean_size": 19.7, "mean_absolute_difference_in_changes_between_members_as_percent_of_their_mean_size": 12.7}, "RPBE against r²SCAN+rVV10": {"on_each_member's_sign": {"agree": 3, "disagree": 0}, "on_each_pair's_order": {"agree": 3, "disagree": 0}, "mean_difference": 14.2, "mean_absolute_difference_as_percent_of_the_mean_size": 21.4, "mean_absolute_difference_in_changes_between_members_as_percent_of_their_mean_size": 27.9}}}]}